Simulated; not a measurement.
{"material": "amorphous Ge₂₀As₁₆Ga₁₅Se₂₈.₄S₂₀.₆", "family": "chalcogenide glasses", "design": {"Ge": 20, "As": 16, "Sb": 0, "Si": 0, "Ga": 15, "chalcogens": {"Se": 58, "S": 42}}, "nominal_atomic_percent": {"Ge": 20, "As": 16, "Ga": 15, "Se": 28.42, "S": 20.58}, "method": "One small cell of this glass, which a learned potential quenched from the melt. r²SCAN-D3 in the DFT code relaxed the atoms without spin, in a cell whose volume the potential had set, and HSE06 was run on the result. A gap lies between a cell's highest filled and lowest empty levels at Γ. The gap without tail states leaves about four orbitals per hundred atoms out of each band. The formation energy is from the elements' crystals, with no correction. The quench is many orders of magnitude faster than any real melt's, and the glass has no hydrogen or pores, so a deposited film may be denser or lighter. This composition may crystallise or unmix when it is really melted. In tests r²SCAN-D3 lowered the potential's resting cells by 20 to 75 meV/atom, so the potential's structures are approximate.", "check_against_measurements": "None of these values has been checked against measurements.", "atoms_in_the_cell": {"As": 12, "Ga": 12, "Ge": 16, "S": 16, "Se": 23}, "shows_crystalline_order": false, "formation_energy_ev_per_atom": -0.286, "r2scan_gap_ev": 0.865, "r2scan_gap_without_tail_states_ev": 1.64, "hse06_gap_ev": 1.26, "hse06_gap_without_tail_states_ev": 2.09, "relaxation": {"converged": true, "steps": 20, "energy_change_ev": -3.142, "largest_force_left_ev_per_angstrom": 0.034}, "structure_from_the_learned_potential": {"cubic_cell_side_angstrom": 12.712, "positions_angstrom": {"As": [[3.459, 8.831, 7.48], [3.933, 1.42, 4.009], [3.337, 5.324, 11.6], [6.9, 11.886, 4.244], [5.176, 2.918, 1.023], [4.68, 9.887, 5.634], [5.834, 2.845, 3.442], [3.351, 1.243, 1.565], [5.011, 12.139, 1.295], [7.841, 7.529, 6.111], [0.009, 3.397, 7.887], [6.756, 1.016, 0.591]], "Ga": [[8.101, 11.132, 9.747], [4.504, 6.798, 8.369], [11.283, 5.777, 10.486], [8.679, 10.312, 3.642], [6.016, 4.876, 4.957], [0.898, 0.394, 10.365], [10.679, 10.31, 6.789], [5.41, 6.646, 11.905], [10.777, 0.137, 4.197], [1.055, 12.547, 6.654], [9.0, 5.404, 0.172], [2.515, 5.987, 4.086]], "Ge": [[12.395, 5.251, 1.299], [6.108, 8.236, 4.463], [0.982, 9.134, 4.786], [6.362, 1.415, 9.209], [4.085, 10.861, 8.909], [4.96, 10.863, 11.757], [2.103, 7.534, 12.098], [3.563, 2.006, 8.692], [11.718, 9.223, 10.091], [7.539, 1.144, 2.959], [7.394, 5.235, 8.441], [12.283, 9.164, 2.598], [8.938, 2.944, 10.524], [0.478, 2.823, 4.291], [7.611, 12.536, 6.435], [12.675, 11.024, 12.492]], "S": [[2.946, 1.271, 10.757], [9.937, 12.466, 6.392], [6.609, 11.103, 7.977], [5.331, 4.958, 7.152], [8.665, 0.753, 9.944], [3.283, 12.597, 7.384], [1.145, 10.558, 1.571], [9.374, 6.718, 11.104], [2.997, 5.384, 9.432], [0.309, 10.313, 6.731], [0.422, 0.528, 4.47], [12.699, 4.72, 11.888], [6.782, 3.663, 10.228], [4.814, 6.494, 3.729], [10.511, 11.186, 2.623], [9.857, 9.702, 8.858]], "Se": [[6.748, 5.676, 0.919], [0.105, 3.005, 1.99], [1.162, 10.604, 10.348], [6.416, 7.273, 9.776], [1.45, 6.769, 1.968], [10.386, 6.147, 2.035], [10.903, 9.46, 12.29], [9.526, 3.058, 0.041], [12.385, 0.993, 8.322], [9.826, 8.714, 5.174], [9.622, 2.079, 3.425], [11.58, 3.662, 5.794], [3.049, 10.095, 3.933], [7.318, 10.268, 11.791], [4.237, 8.642, 0.155], [10.469, 3.997, 8.918], [7.175, 8.877, 2.449], [2.688, 3.542, 4.813], [12.584, 7.282, 9.16], [7.039, 2.039, 6.91], [12.163, 0.575, 12.272], [8.322, 5.518, 4.945], [1.403, 7.041, 5.885]]}}, "structure_relaxed_by_dft": {"cubic_cell_side_angstrom": 12.712, "positions_angstrom": {"As": [[3.564, 9.082, 7.477], [3.962, 0.851, 3.512], [3.584, 5.066, 11.473], [6.895, 11.925, 4.129], [4.996, 3.132, 1.122], [4.793, 10.038, 5.597], [5.641, 2.754, 3.513], [3.068, 1.383, 1.303], [4.798, 12.353, 1.409], [7.795, 7.468, 6.133], [0.785, 3.091, 8.179], [6.57, 1.2, 0.627]], "Ga": [[8.074, 11.541, 9.871], [4.625, 7.1, 8.418], [11.17, 5.635, 10.585], [8.651, 10.35, 3.517], [5.981, 4.844, 5.0], [0.749, 0.286, 10.412], [10.514, 10.368, 6.819], [5.57, 6.446, 11.855], [10.755, 0.277, 4.177], [0.983, 12.46, 6.709], [9.013, 5.272, 0.425], [2.479, 6.01, 4.195]], "Ge": [[12.431, 5.191, 1.412], [6.072, 8.259, 4.432], [1.008, 9.117, 4.732], [6.132, 1.548, 9.038], [4.413, 11.041, 8.762], [4.796, 10.827, 11.739], [2.241, 7.196, 11.74], [3.324, 2.032, 8.44], [11.623, 9.106, 10.103], [7.531, 1.284, 2.946], [7.427, 5.185, 8.423], [12.444, 8.875, 2.465], [8.894, 2.822, 10.578], [0.635, 2.92, 4.445], [7.634, 12.669, 6.268], [12.64, 10.838, 12.534]], "S": [[2.714, 1.304, 10.541], [9.961, 12.548, 6.363], [6.931, 11.128, 7.834], [5.247, 5.115, 7.21], [8.936, 0.862, 9.461], [3.233, 12.655, 7.182], [1.272, 10.357, 1.468], [9.344, 6.591, 11.37], [2.866, 6.168, 9.579], [0.144, 10.286, 6.704], [0.442, 0.582, 4.569], [0.069, 4.786, 11.969], [6.711, 3.555, 10.161], [4.806, 6.443, 3.765], [10.63, 11.199, 2.804], [9.866, 10.036, 8.982]], "Se": [[6.756, 5.563, 1.051], [0.162, 2.958, 2.137], [0.999, 10.442, 10.312], [6.608, 7.229, 9.76], [1.502, 6.726, 2.064], [10.428, 5.982, 2.262], [10.966, 9.13, 12.367], [9.444, 2.879, 0.101], [12.355, 0.95, 8.352], [9.679, 8.756, 5.21], [9.593, 2.263, 3.591], [12.119, 3.765, 6.26], [3.004, 10.231, 4.023], [7.255, 10.508, 11.777], [4.373, 8.524, 12.557], [10.42, 3.847, 9.123], [7.226, 8.779, 2.412], [2.828, 3.692, 4.776], [12.171, 7.182, 8.975], [6.888, 2.119, 6.744], [12.017, 0.364, 12.287], [8.297, 5.421, 4.997], [1.395, 7.114, 5.944]]}}, "run_times": ["a learned potential's quench at 0.5 K/ps in LAMMPS, 4 melts to a run, 4 runs (399 to 401 atoms): 6,656 to 9,335 s each on 4 vCPUs (AMD EPYC).", "a learned potential's quench of 6 small cells in LAMMPS (78 atoms): 418 s on 4 vCPUs (AMD EPYC).", "r²SCAN-D3 relaxation, 6 runs (78 to 82 atoms): 167 to 214 s each on 16 vCPUs (Intel Xeon).", "r²SCAN-D3 single point, 6 runs (78 to 82 atoms): 11 to 20 s each on 16 vCPUs (Intel Xeon).", "HSE06 single point, 6 runs (78 to 82 atoms): 41 to 56 s each on 16 vCPUs (Intel Xeon)."]}